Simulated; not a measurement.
{"material": "I-42d ZnCN₂(100) on Ibam SiS₂(110)", "family": "junctions of semiconductors and insulators", "design": {"substrate": "SiS2", "film": "ZnCN2", "fit": 1}, "method": "One abrupt interface between two stoichiometric slabs in vacuum, at 0 K, with the film strained to the substrate. The bulk runs that line the slabs up are on that build too, but HSE06's edges are from an earlier one, and keep the places that they have there against the middle of r²SCAN+rVV10's gap. Indices are on the axes of each space group's standard setting. Each crystal was relaxed beforehand in r²SCAN+rVV10 in VASP. The learned potential PET-MAD ranked its faces and endings, and with D3 chose the arrangement, and but for magnetic metals and some other magnets set the film's thinning and inner displacements and each slab's far face, which DFT at first holds as they are. On earlier builds of our DFT code (PAW, 480 eV, dipole correction), r²SCAN+rVV10 first relaxed up to 6 Å on each side of the interface, and the same atoms of each slab alone, for up to three pairs of endings. The reported pair is the one that then had the highest work of separation less the cost of its two cuts, which is the potential's less what the bare slabs gain in DFT. Our DFT code's own optimiser moved every atom of the film, in the joined cell and alone, and the substrate's outer layers in the joined cell. The bare substrate stayed as it was. In the joined cell and the film alone the film also started from the evenly strained crystal's heights, and the lower result counts. Band edges are those of the unstrained bulk crystals in HSE06, plus any spin–orbit shift, lined up by the atoms' potentials in each slab's middle, and followed to the interface along any field there. The spin–orbit shifts of ZnCN₂ are from r²SCAN in VASP.", "check_against_measurements": {"summary": "The valence offsets were compared with published measurements on 103 pairs, whatever face was measured, and the conduction offsets on 40, many of them derived from measured gaps. They were 0.91 and 0.93 eV off (root mean square). Half of the valence offsets were within 0.38 eV, but 19 missed by over 1 eV, and the worst by 3.9 eV. Sorted afterwards, those with a face that is said to be made neutral by a partly filled plane, or with a warning of a field, did no better than predicting no change, and those with a gap of over 6 eV were about 1.2 eV off. The work and the dipole are unchecked. About a fifth of the library was added after this comparison: most of its magnets, ordered alloys and semimetals, every crystal of over 24 atoms, and those with Pr, Nd or a noble gas.", "properties": {"valence offset": {"bar": "missed, with a mean error in a change of 0.92 eV, against a bar of 0.35 and 1.76 for predicting no change", "least_change_taken_as_resolved": "0.95 eV"}, "conduction offset": {"bar": "missed, with a mean error in a change of 0.70 eV, against a bar of 0.35 and 1.42 for predicting no change", "least_change_taken_as_resolved": "0.95 eV"}}}, "known_limit": "Our DFT code often warns that a k-mesh, which is shifted off Γ, lacks the crystal's symmetry. For 107 bulk crystals with that warning, the HSE06 gaps were within 0.1 eV of VASP's. Its effect on the slabs is untested.", "warnings": ["Nothing tests how far the two crystals would react in time, or whether this interface could be grown. Other faces, endings or oxygen contents can give very different values."], "caution": "Some of these results are doubtful; see the notes after them.", "substrate": {"formula": "SiS2", "space_group": "Ibam", "lattice_lengths_A": [5.58, 9.494, 5.525], "face": "(110)", "cells_in_the_ending": 1, "outer_planes_before_relaxing": "S, S at 1.1 Å, Si₂ at 1.6 Å, S at 2.0 Å", "on_the_relaxed_bare_face": "each element's outermost atom lies at a depth of 0.0 Å for S and 1.6 Å for Si", "hse06_gap_eV": 3.87, "r2scan_rvv10_gap_without_spin_orbit_coupling_eV": 3.13, "spin_orbit_coupling_included": false, "bare_ionisation_energy_eV": 6.86, "bare_electron_affinity_eV": 2.99}, "film": {"formula": "ZnCN2", "space_group": "I-42d", "lattice_lengths_A": [8.693, 8.693, 5.449], "face": "(100)", "cells_in_the_ending": 1, "outer_planes_before_relaxing": "N, ZnC at 0.5 Å, N at 1.0 Å, ZnCN₂ at 2.1 Å (the cut goes through a plane of Zn₂C₂, and leaves it partly filled, with ZnC)", "on_the_relaxed_bare_face": "each element's outermost atom lies at a depth of 0.0 Å for N, 0.4 Å for C and 0.7 Å for Zn", "note": "The lattice lengths are the unstrained crystal's, and the bare levels the strained film's.", "hse06_gap_eV": 4.92, "r2scan_rvv10_gap_without_spin_orbit_coupling_eV": 3.81, "spin_orbit_coupling_included": true, "bare_ionisation_energy_eV": 7.35, "bare_electron_affinity_eV": 2.43}, "fit": "2 cells of ZnCN₂(100) on 3 of SiS₂(110), with [011] along [1-13], in 91.3 Å² and 232 atoms; the film is strained by +1.0% and −4.7% in the plane, and started at +1.5% along its normal", "values": {"valence_offset_eV": 0.3, "conduction_offset_eV": 1.35, "work_of_separation_J_per_m2": 0.17, "shortest_distance_across_A": 2.6, "interface_dipole_eV": 0.79, "alignment": "staggered (type II), with the lower conduction edge in SiS₂ and the higher valence edge in ZnCN₂"}, "standard_errors": {}, "definitions": {"valence_offset_eV": "The film's valence edge less the substrate's.", "conduction_offset_eV": "The film's conduction edge less the substrate's.", "work_of_separation_J_per_m2": "The energy to part the interface into two relaxed slabs, with the film still strained.", "shortest_distance_across_A": "The shortest distance between an atom of the substrate and one of the film.", "interface_dipole_eV": "How far joining raises the film's levels against the substrate's, from where a common vacuum level puts them."}, "search": ["the learned potential PET-MAD, with D3's dispersion, relaxed 30 placings of 2 pairs of endings, and has a work of separation of 0.17 J/m² for this one", "SiS₂ ends, before relaxing and in one cell of its face, in S, S at 1.1 Å, Si₂ at 1.6 Å, S at 2.0 Å", "ZnCN₂ ends, before relaxing and in one cell of its face, in N, ZnC at 0.5 Å, N at 1.0 Å, ZnCN₂ at 2.1 Å (the cut goes through a plane of Zn₂C₂, and leaves it partly filled, with ZnC)"], "other_endings": ["ranked 0.01 J/m² behind, while the films were nearly rigid, was the pair with ZnCN₂ ending in Zn, CN₂ at 1.0 Å, N₂ at 2.1 Å, Zn₂C₂ at 2.6 Å", "only the first pair of endings had its film freed, so the others' values aren't given", "another pair of endings tied with the first, in that ranking or in the potential's alone"], "bonding": "shortest distance across 2.60 Å (Zn–S, the film's atom first); contacts within 1.17 times their covalent radii and 0.7 Å of both atoms' shortest: Zn–S 1.1 per nm² at 2.60 Å", "structure": {"cell_A": [[-8.287, -5.506, 0.0], [8.287, -5.506, 0.0], [0.0, 0.0, 56.0]], "symbols": "S S Si Si S S S S Si Si S S S S Si Si S S S S Si Si S S S S Si Si S S S S Si Si S S S S Si Si S S S S Si Si S S S S Si Si S S S S Si Si S S S S Si Si S S S S Si Si S S N Zn C N N N C Zn Zn C N N N N Zn Zn C C N N N N C Zn Zn C N N N N Zn Zn C C N N N N C Zn Zn C N N N N Zn Zn C C N N N N C Zn Zn C N N N N Zn Zn C C N N N N C Zn Zn C N N N Zn C N N Zn C N N N C Zn Zn C N N N N Zn Zn C C N N N N C Zn Zn C N N N N Zn Zn C C N N N N C Zn Zn C N N N N Zn Zn C C N N N N C Zn Zn C N N N N Zn Zn C C N N N N C Zn Zn C N N N Zn C N", "substrate_atoms": 72, "positions_from_the_learned_potential_A": [[-2.76, -2.88, 6.94], [-0.0, -0.98, 8.17], [4.14, -8.07, 8.54], [-1.39, -2.56, 8.54], [-0.0, -4.15, 8.88], [-2.77, -2.24, 10.13], [0.0, -0.23, 11.81], [0.0, -3.79, 12.96], [1.38, -5.36, 13.39], [-1.38, -5.36, 13.39], [5.52, -6.92, 13.83], [-2.76, -4.98, 14.97], [0.0, -3.06, 16.62], [5.52, -6.62, 17.77], [-1.38, -2.68, 18.2], [4.14, -8.18, 18.2], [-2.76, -4.24, 18.64], [0.0, -2.3, 19.79], [5.78, -5.84, 21.38], [-2.62, -3.78, 22.82], [-1.23, -5.35, 23.21], [1.5, -5.5, 22.84], [0.13, -1.45, 23.6], [0.36, -5.03, 24.56], [2.76, -2.88, 6.94], [-2.77, -6.49, 8.17], [1.38, -2.56, 8.54], [-4.15, -8.07, 8.54], [5.52, -4.15, 8.88], [2.76, -2.24, 10.13], [-2.76, -5.74, 11.81], [5.52, -3.79, 12.96], [6.91, -5.36, 13.39], [4.14, -5.36, 13.39], [-5.52, -6.92, 13.83], [2.76, -4.98, 14.97], [-2.76, -8.57, 16.62], [-5.52, -6.62, 17.77], [-4.14, -8.18, 18.2], [1.38, -2.68, 18.2], [2.76, -4.24, 18.64], [-2.76, -7.79, 19.78], [-5.34, -5.74, 21.73], [2.88, -3.96, 22.32], [4.24, -5.52, 22.8], [7.03, -5.43, 23.06], [-2.65, -6.81, 23.93], [5.48, -5.07, 24.5], [-0.0, -8.38, 6.94], [2.76, -6.49, 8.17], [-1.38, -8.07, 8.54], [1.38, -8.07, 8.54], [-5.53, -4.15, 8.88], [-0.0, -7.75, 10.13], [2.76, -5.74, 11.81], [-5.52, -3.79, 12.96], [-4.14, -5.36, 13.39], [-6.91, -5.36, 13.39], [0.0, -6.92, 13.83], [0.0, -10.48, 14.97], [2.76, -8.57, 16.62], [0.0, -6.62, 17.77], [1.38, -8.18, 18.2], [-1.38, -8.18, 18.2], [0.0, -9.75, 18.64], [2.76, -7.81, 19.78], [-0.09, -5.87, 21.47], [0.1, -9.32, 22.77], [-6.79, -5.36, 23.25], [-4.04, -5.28, 23.35], [2.87, -7.09, 23.22], [-5.48, -4.91, 24.88], [-2.12, -2.88, 49.06], [-1.56, -1.25, 48.3], [-2.31, -3.98, 48.63], [5.72, -5.12, 48.2], [0.74, -3.61, 46.69], [-0.04, -1.34, 47.14], [0.34, -2.5, 46.9], [4.78, -5.2, 46.53], [-7.94, -5.33, 46.0], [4.38, -8.07, 45.82], [-4.38, -3.69, 45.76], [4.89, -6.97, 45.78], [-6.51, -5.63, 44.61], [6.94, -5.13, 44.75], [-5.6, -3.96, 44.16], [6.1, -6.8, 44.11], [-1.32, -4.03, 44.2], [1.81, -1.23, 44.09], [-1.24, -2.94, 43.66], [1.77, -2.34, 43.58], [4.74, -6.57, 42.66], [-4.25, -4.24, 42.66], [4.39, -5.4, 42.6], [0.25, -2.65, 42.3], [-3.9, -2.65, 41.56], [-8.04, -5.4, 41.45], [-0.35, -0.97, 41.42], [0.83, -4.33, 41.42], [-2.31, -2.91, 40.32], [2.8, -7.9, 40.32], [-1.44, -1.22, 39.75], [1.93, -4.08, 39.75], [2.84, -6.8, 39.77], [-2.35, -4.01, 39.77], [2.93, -5.71, 39.24], [5.84, -5.1, 39.24], [0.59, -3.82, 38.25], [-0.11, -1.48, 38.25], [0.25, -2.65, 38.19], [4.39, -5.4, 37.89], [-8.05, -5.41, 37.15], [-3.9, -2.65, 37.04], [-4.49, -3.72, 37.01], [4.98, -7.09, 37.01], [-6.46, -5.67, 35.91], [6.94, -5.14, 35.91], [-5.59, -3.97, 35.34], [6.07, -6.83, 35.34], [-1.3, -4.05, 35.36], [1.79, -1.25, 35.36], [-1.21, -2.95, 34.83], [1.7, -2.35, 34.83], [4.74, -6.57, 33.84], [-4.25, -4.24, 33.84], [4.39, -5.4, 33.78], [0.25, -2.65, 33.48], [-3.9, -2.65, 32.74], [-8.04, -5.4, 32.63], [-0.35, -0.97, 32.6], [0.83, -4.33, 32.6], [-2.41, -2.92, 31.4], [2.85, -7.86, 31.51], [-1.5, -1.22, 30.99], [1.95, -4.01, 30.93], [2.84, -6.76, 30.98], [-2.31, -3.99, 30.82], [2.88, -5.66, 30.47], [5.92, -5.1, 30.35], [0.64, -3.73, 29.43], [-0.15, -1.43, 29.48], [0.26, -2.58, 29.4], [4.26, -5.28, 29.06], [0.0, -10.77, 28.58], [4.32, -7.91, 28.13], [-4.34, -3.51, 28.37], [4.67, -6.73, 27.88], [7.39, -5.07, 26.93], [6.1, -6.5, 26.58], [-1.55, -3.82, 26.61], [-1.64, -2.75, 26.1], [-2.12, -8.39, 49.06], [-1.56, -6.76, 48.3], [5.98, -3.98, 48.63], [-2.56, -5.12, 48.2], [0.74, -9.11, 46.69], [-0.04, -6.84, 47.14], [0.34, -8.01, 46.9], [-3.51, -5.2, 46.53], [0.34, -5.33, 46.0], [-3.9, -8.07, 45.82], [3.91, -3.69, 45.76], [-3.4, -6.97, 45.78], [1.78, -5.63, 44.61], [-1.35, -5.13, 44.75], [2.69, -3.96, 44.16], [-2.19, -6.8, 44.11], [-1.32, -9.54, 44.2], [1.81, -6.74, 44.09], [-1.24, -8.45, 43.66], [1.77, -7.84, 43.58], [-3.55, -6.57, 42.66], [4.04, -4.24, 42.66], [-3.9, -5.4, 42.6], [0.25, -8.15, 42.3], [-3.9, -8.16, 41.56], [0.24, -5.4, 41.45], [-0.35, -6.47, 41.42], [0.83, -9.84, 41.42], [-2.31, -8.42, 40.32], [2.8, -2.39, 40.32], [-1.44, -6.73, 39.75], [1.93, -9.59, 39.75], [-5.44, -6.8, 39.77], [5.94, -4.01, 39.77], [-5.36, -5.71, 39.24], [-2.45, -5.1, 39.24], [0.59, -9.33, 38.25], [-0.11, -6.99, 38.25], [0.25, -8.16, 38.19], [-3.9, -5.4, 37.89], [0.24, -5.41, 37.15], [-3.9, -8.16, 37.04], [3.8, -3.72, 37.01], [-3.31, -7.09, 37.01], [1.83, -5.67, 35.91], [-1.34, -5.14, 35.91], [2.7, -3.97, 35.34], [-2.21, -6.83, 35.34], [-1.3, -9.56, 35.36], [1.79, -6.76, 35.36], [-1.21, -8.46, 34.83], [1.7, -7.86, 34.83], [-3.55, -6.57, 33.84], [4.04, -4.24, 33.84], [-3.9, -5.4, 33.78], [0.25, -8.15, 33.48], [-3.9, -8.16, 32.74], [0.24, -5.4, 32.63], [-0.35, -6.47, 32.6], [0.83, -9.84, 32.6], [-2.41, -8.41, 31.43], [2.84, -2.34, 31.48], [-1.5, -6.76, 31.01], [1.99, -9.53, 30.95], [-5.41, -6.75, 30.94], [5.92, -4.0, 30.89], [-5.33, -5.65, 30.42], [-2.24, -5.07, 30.23], [0.72, -9.21, 29.43], [-0.22, -6.97, 29.44], [0.26, -8.08, 29.37], [-3.98, -5.28, 28.95], [-0.47, -5.17, 28.73], [-4.03, -7.96, 28.11], [3.89, -3.55, 28.4], [-3.68, -6.8, 27.79], [-1.39, -4.97, 27.08], [-2.18, -6.68, 26.58], [-1.03, -9.37, 26.63], [-1.09, -8.22, 26.34]], "relaxed_positions_A": [[-2.76, -2.88, 6.94], [-0.0, -0.98, 8.17], [4.14, -8.07, 8.54], [-1.39, -2.56, 8.54], [-0.0, -4.15, 8.88], [-2.77, -2.24, 10.13], [-0.0, -0.23, 11.81], [-0.0, -3.79, 12.96], [1.38, -5.36, 13.39], [-1.38, -5.36, 13.39], [5.52, -6.92, 13.83], [-2.76, -4.98, 14.97], [0.0, -3.06, 16.62], [5.52, -6.62, 17.77], [-1.38, -2.68, 18.2], [4.14, -8.18, 18.2], [-2.76, -4.24, 18.64], [0.0, -2.29, 19.78], [5.68, -5.84, 21.31], [-2.7, -3.74, 22.76], [-1.32, -5.33, 23.14], [1.4, -5.47, 22.81], [0.05, -1.41, 23.52], [0.26, -5.01, 24.52], [2.76, -2.88, 6.94], [-2.77, -6.49, 8.17], [1.38, -2.56, 8.54], [-4.15, -8.07, 8.54], [5.52, -4.15, 8.88], [2.76, -2.24, 10.13], [-2.76, -5.74, 11.81], [5.52, -3.79, 12.96], [6.91, -5.36, 13.39], [4.14, -5.36, 13.39], [-5.52, -6.92, 13.83], [2.76, -4.98, 14.97], [-2.76, -8.57, 16.62], [-5.52, -6.62, 17.77], [-4.14, -8.18, 18.2], [1.38, -2.68, 18.2], [2.76, -4.24, 18.64], [-2.76, -7.8, 19.78], [-5.44, -5.69, 21.62], [2.79, -3.93, 22.26], [4.15, -5.49, 22.75], [6.95, -5.4, 22.98], [-2.75, -6.8, 23.8], [5.39, -5.01, 24.41], [-0.0, -8.38, 6.94], [2.76, -6.49, 8.17], [-1.38, -8.07, 8.54], [1.38, -8.07, 8.54], [-5.53, -4.15, 8.88], [-0.0, -7.75, 10.13], [2.76, -5.74, 11.81], [-5.52, -3.79, 12.96], [-4.14, -5.36, 13.39], [-6.91, -5.36, 13.39], [-0.0, -6.92, 13.83], [-0.0, -10.48, 14.97], [2.76, -8.57, 16.62], [-0.0, -6.62, 17.77], [1.38, -8.18, 18.2], [-1.38, -8.18, 18.2], [-0.0, -9.75, 18.64], [2.76, -7.8, 19.78], [-0.16, -5.83, 21.4], [-0.0, -9.29, 22.67], [-6.88, -5.31, 23.15], [-4.13, -5.24, 23.24], [2.78, -7.06, 23.2], [-5.56, -4.87, 24.77], [-2.26, -2.73, 49.0], [-1.6, -1.13, 48.27], [-2.38, -3.83, 48.55], [5.72, -4.99, 48.1], [0.71, -3.5, 46.64], [-0.11, -1.23, 47.06], [0.3, -2.39, 46.83], [4.81, -5.09, 46.43], [-8.02, -5.21, 45.95], [4.34, -7.97, 45.69], [-4.39, -3.61, 45.62], [4.8, -6.84, 45.63], [-6.61, -5.52, 44.52], [6.86, -4.99, 44.7], [-5.65, -3.88, 44.07], [6.04, -6.65, 44.0], [-1.39, -3.9, 44.13], [1.74, -1.12, 44.01], [-1.31, -2.81, 43.59], [1.75, -2.23, 43.49], [4.81, -6.4, 42.44], [-4.42, -4.15, 42.46], [4.34, -5.28, 42.41], [0.2, -2.55, 42.26], [-3.98, -2.52, 41.46], [-8.13, -5.29, 41.31], [-0.31, -0.92, 41.28], [0.63, -4.17, 41.25], [-2.45, -2.8, 40.16], [2.78, -7.78, 40.16], [-1.5, -1.16, 39.67], [1.83, -3.91, 39.65], [2.75, -6.67, 39.65], [-2.42, -3.91, 39.66], [2.78, -5.55, 39.15], [5.83, -5.03, 39.16], [0.62, -3.66, 38.05], [-0.29, -1.4, 38.07], [0.16, -2.53, 38.01], [4.31, -5.29, 37.86], [-8.12, -5.28, 37.06], [-3.98, -2.53, 36.9], [-4.43, -3.66, 36.86], [4.77, -6.9, 36.85], [-6.6, -5.55, 35.77], [6.93, -5.02, 35.76], [-5.64, -3.91, 35.27], [5.98, -6.66, 35.25], [-1.4, -3.91, 35.26], [1.73, -1.15, 35.27], [-1.36, -2.8, 34.76], [1.69, -2.27, 34.76], [4.8, -6.41, 33.63], [-4.43, -4.16, 33.67], [4.31, -5.29, 33.6], [0.17, -2.52, 33.47], [-3.99, -2.54, 32.66], [-8.14, -5.27, 32.52], [-0.35, -0.88, 32.51], [0.61, -4.14, 32.46], [-2.49, -2.83, 31.32], [2.75, -7.71, 31.44], [-1.58, -1.13, 30.94], [1.82, -3.87, 30.85], [2.74, -6.61, 30.92], [-2.41, -3.9, 30.76], [2.79, -5.5, 30.41], [5.85, -5.0, 30.26], [0.53, -3.63, 29.31], [-0.27, -1.33, 29.37], [0.14, -2.47, 29.28], [4.18, -5.16, 28.98], [-0.16, -10.64, 28.54], [4.2, -7.81, 28.03], [-4.44, -3.42, 28.22], [4.55, -6.62, 27.78], [7.26, -4.95, 26.85], [6.0, -6.41, 26.52], [-1.62, -3.71, 26.5], [-1.66, -2.62, 26.0], [-2.27, -8.24, 49.0], [-1.61, -6.63, 48.27], [5.91, -3.83, 48.55], [-2.58, -4.99, 48.11], [0.71, -9.0, 46.65], [-0.11, -6.73, 47.06], [0.3, -7.9, 46.83], [-3.5, -5.1, 46.44], [0.27, -5.21, 45.95], [-3.95, -7.97, 45.68], [3.9, -3.6, 45.62], [-3.49, -6.84, 45.63], [1.68, -5.52, 44.52], [-1.41, -4.99, 44.69], [2.64, -3.88, 44.07], [-2.25, -6.65, 44.0], [-1.4, -9.41, 44.14], [1.74, -6.63, 44.01], [-1.31, -8.32, 43.59], [1.74, -7.73, 43.5], [-3.48, -6.41, 42.44], [3.86, -4.15, 42.46], [-3.95, -5.28, 42.41], [0.19, -8.05, 42.27], [-3.99, -8.03, 41.46], [0.16, -5.29, 41.31], [-0.31, -6.42, 41.29], [0.63, -9.67, 41.25], [-2.46, -8.31, 40.16], [2.78, -2.27, 40.16], [-1.5, -6.67, 39.67], [1.83, -9.42, 39.65], [-5.54, -6.67, 39.65], [5.87, -3.91, 39.66], [-5.5, -5.55, 39.15], [-2.45, -5.03, 39.16], [0.63, -9.17, 38.06], [-0.3, -6.91, 38.07], [0.16, -8.04, 38.02], [-3.97, -5.29, 37.86], [0.15, -5.29, 37.06], [-3.98, -8.04, 36.9], [3.85, -3.66, 36.86], [-3.52, -6.91, 36.84], [1.68, -5.55, 35.77], [-1.37, -5.03, 35.76], [2.64, -3.91, 35.27], [-2.32, -6.67, 35.24], [-1.39, -9.42, 35.26], [1.72, -6.66, 35.27], [-1.36, -8.31, 34.75], [1.7, -7.78, 34.76], [-3.52, -6.42, 33.63], [3.82, -4.17, 33.66], [-3.98, -5.29, 33.6], [0.18, -8.03, 33.46], [-4.05, -8.05, 32.65], [0.13, -5.26, 32.52], [-0.35, -6.39, 32.5], [0.64, -9.66, 32.46], [-2.52, -8.32, 31.35], [2.71, -2.2, 31.39], [-1.59, -6.66, 30.95], [1.88, -9.37, 30.87], [-5.54, -6.6, 30.86], [5.84, -3.91, 30.81], [-5.45, -5.5, 30.35], [-2.37, -4.99, 30.18], [0.63, -9.08, 29.32], [-0.35, -6.85, 29.33], [0.15, -7.96, 29.26], [-4.08, -5.17, 28.87], [-0.56, -5.08, 28.61], [-4.17, -7.86, 28.01], [3.75, -3.46, 28.26], [-3.8, -6.7, 27.71], [-1.51, -4.86, 26.96], [-2.28, -6.58, 26.52], [-1.14, -9.24, 26.53], [-1.18, -8.1, 26.19]], "largest_force_eV_per_A": 0.01}, "notes_on_the_results": {"warnings": ["ZnCN₂'s bare levels, and so the dipole, are those of its partly filled plane, and may be far from a real surface's. So may the line-up, where the crystals hardly bond.", "The film is thin, and has vacuum above it, so one under an electrode could keep more polarisation. Where the cell is wide enough, it may have lost its field by splitting into columns that are polarised in opposite directions, in a pattern that depends on the cell and can differ between the joined cell and the film alone. The comparison with measurements had nearly rigid films, and doesn't test a freed one.", "The pairs of endings were ranked with nearly rigid films, and another could come first if its film were freed too. The standard errors don't allow for that, or for a tie."]}, "run_times": ["structure search with the learned potential PET-MAD and D3 (232 atoms): 1,185 s on 16 vCPUs (AMD EPYC).", "r²SCAN+rVV10 potentials and edges of a bulk crystal in our DFT code, 2 runs (6 to 16 atoms): 4 to 10 s each on 16 vCPUs (AMD EPYC).", "HSE06 band edges of a bulk crystal in our DFT code, 2 runs (6 to 16 atoms): 7 to 15 s each on 16 vCPUs (AMD EPYC).", "r²SCAN+rVV10 relaxation of a slab in our DFT code, 5 runs (72 to 232 atoms): 45 to 799 s each on 16 vCPUs (Intel Xeon).", "r²SCAN+rVV10 single point of a slab in our DFT code, 5 runs (72 to 232 atoms): 17 to 182 s each on 16 vCPUs (Intel Xeon).", "r²SCAN+rVV10 single point of a slab in our DFT code, 3 runs (232 atoms): 91 to 184 s each on 16 vCPUs (AMD EPYC, Intel Xeon).", "r²SCAN+rVV10 single point of a slab in our DFT code, 4 runs (72 to 160 atoms): 62 to 361 s each on 8 vCPUs (AMD EPYC, Intel Xeon).", "potentials and band edges of a bulk crystal in our DFT code, in r²SCAN+rVV10, 2 runs (6 to 16 atoms): 5 to 19 s each on 16 vCPUs (AMD EPYC, Intel Xeon).", "r²SCAN+rVV10 relaxation of a slab in our DFT code, by its own optimiser, 4 runs (160 to 232 atoms): 249 to 493 s each on 32 vCPUs (Intel Xeon).", "HSE06 band edges of SiS₂, at listed points and over the zone, in our DFT code (6 atoms): 10 s on 16 vCPUs (Intel Xeon).", "HSE06 band edges of ZnCN₂, at listed points and over the zone, in our DFT code (16 atoms): 23 s on 16 vCPUs (Intel Xeon)."]}